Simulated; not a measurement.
{"material": "Pnma TiB(001) on Fm-3m MgO(100)", "family": "metals on semiconductors and insulators", "design": {"substrate": "MgO", "film": "TiB", "fit": 1}, "method": "One abrupt interface between two stoichiometric slabs in vacuum, at 0 K, with the film strained to the substrate. Indices are on the axes of each space group's standard setting. Each crystal was relaxed beforehand in r²SCAN+rVV10 in VASP. The learned potential PET-MAD ranked its faces and endings, and with D3 chose the arrangement, and but for magnetic metals and some other magnets set the film's thinning and inner displacements and each slab's far face, which DFT holds as they are. r²SCAN+rVV10 in our DFT code (PAW, 480 eV, dipole correction) relaxed up to 6 Å on each side of the interface, and the same atoms of each slab alone, for up to three pairs of endings. The values are those of the pair with the highest work of separation less the cost of its two cuts, which is the potential's less what the bare slabs gain in DFT. Band edges are those of the unstrained bulk crystals in HSE06, plus any spin–orbit shift from r²SCAN in VASP, lined up by the atoms' potentials in each slab's middle, and followed to the interface along any field there.", "check_against_measurements": {"summary": "The barriers were compared with published measurements on 249 pairs, whatever face was measured and with a pair's two barriers related by its measured gap, and were 0.45 eV off for electrons and 0.53 for holes (root mean square), with the largest misses on wide gaps. Their differences between two substrates under one metal beat predicting none, though for electrons only narrowly without the gaps of over 5 eV, but those between two metals on one substrate didn't: they were 0.44 eV off against 0.38, though 70% of those measured at 0.2 eV or more had the right sign. The works were compared with those of 62 pairs, mostly from liquid drops on ceramics or glass and then raised by 28% (the median by which the solid metals' calculated surface energies exceed their liquids' measured surface tensions), and were 0.76 J/m² too high on average, most of all on nitrides, SiC and diamond, and their differences were worse than predicting none (1.04 against 0.54 J/m²). The dipole is unchecked. Where two metals' barriers were calculated to differ by 0.65 eV or more, the measured difference was typically a third of that, so a ranking of metals is the calculation's, and may not hold in real contacts. The 25 electron barriers that were calculated at 0.6 eV or less, with 1.5 eV or more for holes, were 0.5 eV too low on average. About a fifth of the library was added after this comparison: most of its magnets, ordered alloys and semimetals, every crystal of over 24 atoms, and those with Pr, Nd or a noble gas. Eleven electron barriers with those metals, seven of them Cr's, were then 0.77 eV off, or 0.43 without Cr on BN, which was 2.2 eV too low. Three more were stopped unfinished.", "properties": {"electron barrier": {"bar": "missed, with an error in a change of substrate of 0.63 eV, against a bar of 0.40 and 1.31 for predicting no change", "least_change_taken_as_resolved": "0.65 eV"}, "hole barrier": {"bar": "missed, with an error in a change of substrate of 0.80 eV, against a bar of 0.40 and 1.71 for predicting no change", "least_change_taken_as_resolved": "0.8 eV"}}, "failed": {"a barrier's change between two metals on one substrate": "an error of 0.44 eV, against a bar of 0.40 and 0.38 for predicting no change", "work of separation": "an error in a change of 1.04 J/m², against a bar of 0.45 and 0.54 for predicting no change"}}, "known_limit": "Against measurements of liquid metals on crystals with a gap, this method's works of separation did worse than predicting no change. They are those of ideal, clean faces, and can be many times the measured ones, above all on diamond, SiC and nitrides. Our DFT code often warns that a k-mesh, which is shifted off Γ, lacks the crystal's symmetry. For 107 bulk crystals with that warning, the HSE06 gaps were within 0.1 eV of VASP's. Its effect on the slabs is untested.", "warnings": ["Nothing tests how far the two crystals would react in time, or whether this interface could be grown. Other faces, endings or oxygen contents can give very different values."], "substrate": {"formula": "MgO", "space_group": "Fm-3m", "lattice_lengths_A": [4.185, 4.185, 4.185], "face": "(100)", "cells_in_the_ending": 1, "outer_planes_before_relaxing": "MgO, MgO at 2.1 Å", "on_the_relaxed_bare_face": "each element's outermost atom lies at a depth of 0.0 Å for O and 0.0 Å for Mg", "hse06_gap_eV": 6.69, "r2scan_rvv10_gap_without_spin_orbit_coupling_eV": 5.78, "spin_orbit_coupling_included": false, "bare_ionisation_energy_eV": 6.32, "bare_electron_affinity_eV": -0.37}, "film": {"formula": "TiB", "space_group": "Pnma", "lattice_lengths_A": [6.101, 3.047, 4.554], "face": "(001)", "cells_in_the_ending": 1, "outer_planes_before_relaxing": "TiB, TiB at 1.3 Å, TiB at 2.3 Å", "on_the_relaxed_bare_face": "each element's outermost atom lies at a depth of 0.0 Å for Ti and 0.1 Å for B", "note": "The lattice lengths are the unstrained crystal's, and the bare levels the strained film's.", "bare_work_function_eV": 3.54}, "fit": "1 cell of TiB(001) on 2 of MgO(100), with [010] along [011], in 17.5 Å² and 60 atoms; the film is strained by −2.9% and −3.0% in the plane and +1.4% along its normal", "values": {"electron_barrier_eV": 2.53, "hole_barrier_eV": 4.17, "work_of_separation_J_per_m2": 2.04, "shortest_distance_across_A": 2.04, "interface_dipole_eV": 1.39}, "standard_errors": {"work_of_separation_J_per_m2": 0.13, "electron_barrier_eV": 0.38, "hole_barrier_eV": 0.38, "interface_dipole_eV": 0.54, "shortest_distance_across_A": 0.24}, "definitions": {"electron_barrier_eV": "The substrate's conduction edge less the Fermi level.", "hole_barrier_eV": "The Fermi level less the substrate's valence edge.", "work_of_separation_J_per_m2": "The energy to part the interface into two relaxed slabs, with the film still strained.", "shortest_distance_across_A": "The shortest distance between an atom of the substrate and one of the film.", "interface_dipole_eV": "How far joining raises the film's levels against the substrate's, from where a common vacuum level puts them.", "standard_errors": "Rough allowances for tied endings, a field in a slab, charge in r²SCAN's bands or a semimetal's gap on the k-mesh. They aren't statistical, and leave out the method's own error."}, "search": ["the learned potential PET-MAD, with D3's dispersion, relaxed 30 placings of 3 pairs of endings, and has a work of separation of 2.36 J/m² for this one", "MgO ends, before relaxing and in one cell of its face, in MgO, MgO at 2.1 Å", "TiB ends, before relaxing and in one cell of its face, in TiB, TiB at 1.3 Å, TiB at 2.3 Å"], "other_endings": ["in the same DFT with TiB ending in TiB, TiB at 1.1 Å, TiB at 2.3 Å, which ranks 0.02 J/m² behind: electron barrier 2.59 eV, hole barrier 4.11 eV, dipole +1.39 eV and work of separation 2.09 J/m², with a bare work function of 3.60 eV for TiB and Ti–O nearest across (its joined cell's furthest atom, of Ti, moved 0.23 Å)", "in the same DFT with TiB ending in B, TiB at 1.0 Å, TiB at 2.2 Å, which ranks 0.04 J/m² behind: electron barrier 1.76 eV, hole barrier 4.93 eV, dipole +2.47 eV and work of separation 2.31 J/m², with a bare work function of 3.85 eV for TiB and B–O nearest across (its joined cell's furthest atom, of Mg, moved 0.37 Å; less sure, for a field in a slab)", "another pair of endings ties with the first, in this ranking or in the potential's alone, so its values could have come first"], "bonding": "shortest distance across 2.04 Å (Ti–O, the film's atom first); contacts within 1.17 times their covalent radii and 0.7 Å of both atoms' shortest: Ti–O 5.7 per nm² at 2.04 Å, B–Mg 5.7 per nm² at 2.39 Å", "structure": {"cell_A": [[2.959, 0.0, 0.0], [0.0, 5.918, 0.0], [0.0, 0.0, 44.8]], "symbols": "Mg O Mg O Mg O Mg O Mg O Mg O Mg O Mg O Mg O Mg O Mg O Mg O Mg O Mg O Mg O Mg O Mg O Mg O B Ti Ti B B Ti Ti B B Ti Ti B B Ti Ti B B Ti Ti B B Ti Ti B", "substrate_atoms": 36, "positions_from_the_learned_potential_A": [[2.96, 5.92, 6.65], [1.48, 1.48, 6.64], [1.48, 1.48, 8.74], [2.96, 5.92, 8.76], [2.96, 2.96, 10.83], [1.48, 1.48, 10.85], [1.48, 1.48, 12.93], [0.0, 2.96, 12.93], [0.0, 0.0, 15.03], [1.48, 1.48, 15.03], [1.48, 1.48, 17.12], [2.96, 0.0, 17.12], [0.0, 5.91, 19.22], [1.48, 1.48, 19.21], [1.48, 1.48, 21.28], [0.01, 5.89, 21.32], [0.0, 0.1, 23.46], [1.48, 1.5, 23.27], [2.96, 2.96, 6.65], [1.48, 4.44, 6.64], [1.48, 4.44, 8.74], [2.96, 2.96, 8.76], [2.96, 5.92, 10.83], [1.48, 4.44, 10.85], [1.48, 4.44, 12.93], [2.96, 5.92, 12.93], [0.0, 2.96, 15.03], [1.48, 4.44, 15.03], [1.48, 4.44, 17.12], [2.96, 2.96, 17.12], [0.0, 2.97, 19.21], [1.48, 4.44, 19.2], [1.48, 4.44, 21.32], [0.01, 2.99, 21.29], [0.0, 2.87, 23.44], [1.48, 4.38, 23.51], [1.48, 0.87, 38.07], [0.0, 2.43, 38.16], [0.01, 5.42, 37.16], [1.48, 3.68, 36.87], [0.01, 3.34, 36.02], [1.48, 1.59, 35.87], [1.49, 4.56, 34.74], [0.01, 0.37, 34.6], [1.48, 0.72, 33.71], [0.01, 2.47, 33.59], [0.01, 5.41, 32.44], [1.49, 3.68, 32.32], [0.01, 3.32, 31.42], [1.49, 1.58, 31.3], [1.49, 4.52, 30.15], [0.0, 0.36, 30.04], [1.48, 0.7, 29.14], [0.01, 2.43, 28.98], [0.01, 5.37, 27.91], [1.48, 3.64, 27.69], [0.01, 3.31, 26.84], [1.48, 1.57, 26.57], [1.49, 4.57, 25.54], [0.0, 0.17, 25.83]], "relaxed_positions_A": [[2.96, 5.92, 6.65], [1.48, 1.48, 6.64], [1.48, 1.48, 8.74], [2.96, 5.92, 8.76], [2.96, 2.96, 10.83], [1.48, 1.48, 10.85], [1.48, 1.48, 12.93], [0.0, 2.96, 12.93], [0.0, 0.0, 15.03], [1.48, 1.48, 15.03], [1.48, 1.48, 17.12], [2.96, 0.0, 17.12], [0.0, 5.91, 19.22], [1.48, 1.48, 19.22], [1.48, 1.48, 21.29], [0.0, 5.9, 21.33], [0.0, 0.13, 23.49], [1.48, 1.52, 23.29], [2.96, 2.96, 6.65], [1.48, 4.44, 6.64], [1.48, 4.44, 8.74], [2.96, 2.96, 8.76], [2.96, 5.92, 10.83], [1.48, 4.44, 10.85], [1.48, 4.44, 12.93], [2.96, 5.92, 12.93], [0.0, 2.96, 15.03], [1.48, 4.44, 15.03], [1.48, 4.44, 17.12], [2.96, 2.96, 17.12], [0.0, 2.97, 19.22], [1.48, 4.45, 19.21], [1.48, 4.45, 21.33], [0.0, 2.99, 21.3], [0.0, 2.88, 23.4], [1.48, 4.39, 23.55], [1.48, 0.82, 38.13], [0.0, 2.39, 38.23], [0.0, 5.37, 37.23], [1.48, 3.64, 36.94], [0.0, 3.3, 36.09], [1.48, 1.54, 35.94], [1.48, 4.51, 34.81], [0.0, 0.32, 34.67], [1.48, 0.68, 33.77], [0.0, 2.43, 33.66], [0.0, 5.37, 32.51], [1.48, 3.63, 32.39], [0.0, 3.27, 31.49], [1.48, 1.53, 31.36], [1.48, 4.47, 30.19], [0.0, 0.31, 30.11], [1.48, 0.66, 29.2], [0.0, 2.39, 29.05], [0.0, 5.35, 27.97], [1.48, 3.62, 27.75], [0.0, 3.29, 26.9], [1.48, 1.54, 26.61], [1.48, 4.54, 25.58], [0.0, 0.14, 25.89]], "largest_force_eV_per_A": 0.071}, "run_times": ["structure search with the learned potential PET-MAD and D3 (60 atoms): 111 s on 16 vCPUs (AMD EPYC).", "r²SCAN+rVV10 potentials and edges of a bulk crystal in our DFT code (2 atoms): 6 s on 16 vCPUs (Intel Xeon).", "HSE06 band edges of a bulk crystal in our DFT code (2 atoms): 4 s on 16 vCPUs (AMD EPYC).", "r²SCAN+rVV10 relaxation of a slab in our DFT code (60 atoms): 763 s on 16 vCPUs (Intel Xeon).", "r²SCAN+rVV10 single point of a slab in our DFT code (60 atoms): 792 s on 16 vCPUs (Intel Xeon).", "r²SCAN+rVV10 relaxation of a slab in our DFT code, 6 runs (24 to 60 atoms): 31 to 301 s each on 16 vCPUs (AMD EPYC, Intel Xeon).", "r²SCAN+rVV10 single point of a slab in our DFT code, 6 runs (24 to 60 atoms): 16 to 239 s each on 16 vCPUs (AMD EPYC, Intel Xeon)."]}